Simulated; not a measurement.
{"property": "nucleation of a metal on a surface: a small cluster", "metal": "Ir", "atoms": 2, "substrate": "TiN(111), with a full layer of F in the places of the next N", "series": ["Ir clusters on TiN(111), with a full layer of F in the places of the next N, by the number of atoms", "Clusters of 2 atoms on TiN(111), with a full layer of F in the places of the next N, by the metal", "Clusters of 2 Ir atoms, by the substrate"], "slab": "The slab was cut from the bulk crystal, with 7 atomic layers, of which 4 are Ti. The lowest 3 are held at the bulk's places. A held layer of O covers its back. Its cell has 108 atoms. The full, ordered layer is an idealised ending.", "method": "Plane-wave PAW DFT, with a dipole correction, a 3×3 k-mesh and 0.15 eV of Gaussian smearing, from which the energies are extrapolated to none. r²SCAN+rVV10 (cutoff 570 eV) chose the structures. RPBE (510 eV) and PBEsol (510 eV) relaxed those again wherever they give a value, with no wider search. All are on r²SCAN+rVV10's lattice. In the DFT code each final energy had a search for lower electronic states with collinear spins, which doesn't try every magnetic order. There is no spin–orbit, zero-point or thermal term, and no vibrations were calculated. The free atom is in each method's lowest state, which needn't be the real atom's.", "search": "The learned potentials PET-MAD-S v1.6.0 and PET-OMat-S v1.0.0 (with D3) and a third one relaxed 430 random, grown and altered starts, and any that split or came within 4.3 Å of its periodic image was dropped. r²SCAN+rVV10 at 450 eV on a 2×2 k-mesh shifted off Γ began to relax 8 of their low structures, and went on with 2, of which 2 had the full settings. A potential also chose some of the relaxations' steps, but every structure here ends on DFT's own forces (at most 0.06 eV/Å, or 0.08 in the other relaxed methods).", "definitions": "On the learned potentials most of this metal's clusters break bonds of this surface, so flat and heaped ones aren't compared. The energies are of the lowest structure that was met by relaxing clusters onto the surface, and include any reaction, so the binding against free atoms is only a lower bound. A positive binding is a gain.", "known_errors": "This method missed our own marks against measurements. In r²SCAN+rVV10, dimers' binding on metals had a median error of 47% (0.09 eV; always guessing the measured median gives 34%), too strong in 6 of 14, with the right sign in 10 of 11 changes over 0.1 eV. Lone atoms' binding, nearly all on metals, had a median error of 26% (0.53 eV; always guessing the measured median gives 15%), too strong in 21 of 26, with the right sign in 48 of 62 changes over 0.1 eV. Whether the flat cluster of six is the lower gave the observed wetting in 50 of 59 pairs, and wrongly said 'wets' in 9 and 'does not wet' in 0, while guessing that metals alone are wetted gets 50. No nitride, silica or passivated face was among these. A search of twice the effort from another seed, on 5 random pairs of this sort, ended over 0.1 eV lower for 3 of 10 structures and as much higher for 1 (by at most 0.6 eV, or 4% of that one's binding against free atoms).", "doubts": ["Some of these results are doubtful; see the notes after them."], "energies_eV": {"binding per atom, against lone adatoms": {"r²SCAN+rVV10": 0.12, "RPBE": 0.14, "PBEsol": 0.21}, "energy per atom over the bulk metal": {"r²SCAN+rVV10": 2.64, "RPBE": 2.32, "PBEsol": 2.75}, "binding per atom, against free atoms": {"r²SCAN+rVV10": 4.93, "RPBE": 4.21, "PBEsol": 5.62}}, "agreement_on_the_sign": {"binding per atom, against lone adatoms": "all 3 methods agree"}, "structures_in_r²SCAN+rVV10": {"surface_cell_ang": [[10.35, 0.0], [-5.17, 8.96]], "lowest": {"shape": "a line", "distances_between_neighbours_ang": [2.58], "each_atom's_nearest_in_the_slab_ang": ["F 1.92", "F 1.92"], "heights_over_the_clean_slab's_highest_atom_but_H_ang": [0.69, 0.69], "slab_bonds_parted": {"F–Ti": 6}, "largest_move_of_a_slab_atom_but_H_ang": 2.3, "bader_charge_e": -0.88, "atoms'_Hirshfeld_moments_muB": [0.0, 0.0], "moment_of_the_cell_muB": 0.0, "work_function_eV": 5.55, "binding_within_the_cluster_lifted_off_and_frozen_eV": 3.24, "binding_of_that_frozen_cluster_to_the_slab_eV": 6.63, "distance_to_its_periodic_image_ang": 8.2, "atoms_from_its_middle_ang": ["Ir 0.00 1.29 0.00", "Ir 0.00 -1.29 0.00"], "nearest_slab_atoms_ang": ["F 0.20 2.74 1.24", "F 0.20 -2.74 1.24", "Ti -1.54 1.46 -1.75", "Ti -1.54 -1.46 -1.75", "Ti 0.96 0.00 -1.93", "Ti 0.92 2.88 -1.84", "Ti 0.92 -2.89 -1.84", "F -2.74 0.00 -0.73", "F -2.60 3.01 -0.74", "F -2.60 -3.02 -0.74", "F 2.84 0.00 -0.76", "F 2.72 3.00 -0.72", "F 2.72 -3.01 -0.72", "F 0.08 4.54 -0.75", "F 0.08 -4.54 -0.75", "N -0.80 0.00 -3.02"]}}, "lone_adatom": {"binding_against_the_free_atom_eV": {"r²SCAN+rVV10": 4.81, "RPBE": 4.07, "PBEsol": 5.41}, "in_r²SCAN+rVV10": {"each_atom's_nearest_in_the_slab_ang": ["F 1.91"], "heights_over_the_clean_slab's_highest_atom_but_H_ang": [0.64], "slab_bonds_parted": {"F–Ti": 3}, "largest_move_of_a_slab_atom_but_H_ang": 2.55, "bader_charge_e": -0.59, "atoms'_Hirshfeld_moments_muB": [0.0], "moment_of_the_cell_muB": 0.0, "work_function_eV": 5.39}}, "free_atom's_unpaired_electrons": {"r²SCAN+rVV10": 3.0, "RPBE": 3.0, "PBEsol": 3.0}, "bulk_metal_cohesive_energy_eV": {"r²SCAN+rVV10": 7.58, "RPBE": 6.53, "PBEsol": 8.38}, "clean_slab_in_r²SCAN+rVV10": {"work_function_eV": 4.28}, "notes_on_the_results": {"doubts": ["On the learned potentials, bonds of the slab parted under 97% of the clusters of four that were let down on it. Such structures are many, so a lower one may well have been missed, for the lone adatom too."]}, "run_times": ["relaxations with a learned potential, and not DFT, 3 runs (109 to 110 atoms): 8 to 18 s each on one shared H100.", "search for a cluster's structures on the learned potential PET-MAD-S v1.6.0, 2 runs (109 to 110 atoms): 812 to 1,243 s each on 8 vCPUs (AMD EPYC).", "search for a cluster's structures on the learned potential PET-OMat-S v1.0.0, 2 runs (109 to 110 atoms): 510 to 775 s each on 8 vCPUs (AMD EPYC).", "r²SCAN+rVV10 points of a first look at a cluster, in the DFT code, 12 runs (109 to 110 atoms): 115 to 437 s each on 16 vCPUs (AMD EPYC, Intel Xeon).", "r²SCAN+rVV10 points of a first look at a cluster (first steps chosen on PET-MAD-S v1.6.0, corrected to them), in the DFT code, 2 runs (109 to 110 atoms): 153 to 201 s each on 16 vCPUs (AMD EPYC).", "r²SCAN+rVV10 points of a first look at a cluster (first steps chosen on PET-OMat-S v1.0.0, corrected to them), in the DFT code (110 atoms): 114 s on 16 vCPUs (AMD EPYC).", "r²SCAN+rVV10 points that relax a cluster (first steps chosen on PET-MAD-S v1.6.0, corrected to them), in the DFT code (110 atoms): 74 s on 8 vCPUs (AMD EPYC).", "r²SCAN+rVV10 points that relax a cluster, with the search for lower states (first steps chosen on PET-OMat-S v1.0.0, corrected to them), in the DFT code (110 atoms): 545 s on 32 vCPUs (AMD EPYC).", "r²SCAN+rVV10 points that relax a cluster, with the search for lower states (first steps chosen on PET-MAD-S v1.6.0, corrected to them), in the DFT code, 2 runs (109 to 110 atoms): 419 to 660 s each on 32 vCPUs (AMD EPYC, Intel Xeon).", "RPBE points that relax a cluster, with the search for lower states (first steps chosen on PET-OMat-S v1.0.0, corrected to them), in the DFT code (110 atoms): 178 s on 32 vCPUs (AMD EPYC).", "PBEsol points that relax a cluster, with the search for lower states (first steps chosen on PET-OMat-S v1.0.0, corrected to them), in the DFT code (110 atoms): 219 s on 32 vCPUs (AMD EPYC).", "r²SCAN+rVV10 single points of a cluster lifted off its slab, with the search for lower states, in the DFT code (2 atoms): 205 s on 8 vCPUs (AMD EPYC).", "r²SCAN+rVV10 relaxation of a clean slab (108 atoms): 663 s on 16 vCPUs (AMD EPYC).", "test of whether clusters break a slab's bonds, on the learned potential PET-MAD-S v1.6.0 (112 atoms): 504 s on 4 vCPUs (AMD EPYC).", "test of whether clusters break a slab's bonds, on the learned potential PET-OMat-S v1.0.0 (112 atoms): 405 s on 4 vCPUs (AMD EPYC).", "drawing of a cluster's random starts, 5 runs (109 to 111 atoms): 2 to 5 s each on 4 vCPUs (AMD EPYC).", "RPBE relaxation of a clean slab, 2 runs (108 atoms): 31 to 391 s each on 16 vCPUs (AMD EPYC).", "RPBE points that relax a cluster, with the search for lower states (first steps chosen on PET-MAD-S v1.6.0, corrected to them), in the DFT code (109 atoms): 195 s on 32 vCPUs (AMD EPYC).", "PBEsol relaxation of a clean slab, 2 runs (108 atoms): 29 to 458 s each on 16 vCPUs (AMD EPYC).", "PBEsol points that relax a cluster, with the search for lower states (first steps chosen on PET-MAD-S v1.6.0, corrected to them), in the DFT code (109 atoms): 172 s on 32 vCPUs (AMD EPYC).", "r²SCAN+rVV10 single point of a clean slab, with the search for lower states, in the DFT code (108 atoms): 564 s on 16 vCPUs (AMD EPYC).", "r²SCAN+rVV10 states of a free atom in the DFT code (1 atoms): 242 s on 8 vCPUs (AMD EPYC).", "r²SCAN+rVV10 relaxation of a bulk metal in the DFT code (1 atoms): 12 s on 8 vCPUs (AMD EPYC).", "RPBE single point of a clean slab, with the search for lower states, in the DFT code (108 atoms): 277 s on 16 vCPUs (AMD EPYC).", "RPBE states of a free atom in the DFT code (1 atoms): 68 s on 8 vCPUs (AMD EPYC).", "RPBE relaxation of a bulk metal in the DFT code (1 atoms): 8 s on 8 vCPUs (AMD EPYC).", "PBEsol single point of a clean slab, with the search for lower states, in the DFT code (108 atoms): 286 s on 16 vCPUs (AMD EPYC).", "PBEsol states of a free atom in the DFT code (1 atoms): 33 s on 8 vCPUs (AMD EPYC).", "PBEsol relaxation of a bulk metal in the DFT code (1 atoms): 8 s on 8 vCPUs (AMD EPYC)."]}